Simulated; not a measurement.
{"formula": "Fr6PoO6", "space_group": "R-3", "property": "Bader charges", "method": {"name": "r²SCAN+rVV10, with Bader's analysis of the density", "program": "our DFT code", "known_error": "In our tests on over 100 crystals, our DFT code's and VASP's mean charges of an element differed by 0.01 e in the median, and by about 0.3 e at most, in perchlorates, where our DFT code's match a calculation with all the electrons."}, "notes": ["A Bader charge is not an oxidation state: in a salt it's usually smaller, and in an alloy it also counts how the atoms share the space.", "Our own script averages the atoms' charges, and gives any maximum of the density on a bond between two like atoms of a non-metal or metalloid to those atoms.", "The values leave out spin–orbit coupling.", "The remaining notes are on the crystal's structure and ground state.", "Nearly all the compounds of Fr and Po from which the hull is built are copies of like elements' compounds, so a missing competing phase is likelier than usual."], "caution": "The crystal's structure or ground state is in some doubt; see the notes after the results.", "values": {"mean_charges_e": {"Fr": 0.81, "Po": 2.87, "O": -1.29}, "mean_basin_volumes_Å3": {"Fr": 37.2, "Po": 12.5, "O": 16.1}}, "structure": {"cell": {"a": 10.752, "c": 9.966}, "sites": [["Fr", "18f", 0.046, 0.2424, 0.6677], ["Po", "3a", 0, 0, 0], ["O", "18f", 0.0242, 0.1696, 0.1209]], "relaxed_in": "r²SCAN+rVV10", "starting_structure": "a guess, made by putting other elements into another crystal's structure, with its cell estimated from like compounds, by learned potentials and a fit to DFT's volumes"}, "ground_state": {"method": "r²SCAN+rVV10", "program": "our DFT code", "energy_above_hull_meV_per_atom": 0, "magnetic_order": "none"}, "notes_on_the_results": {"notes": ["The remaining notes are on the crystal's structure and ground state.", "Spin–orbit coupling narrows the gap in r²SCAN+rVV10 little, if at all. In our tests on such compounds of Pb, Bi or Po, that gap was typically 20 to 30% narrower than HSE06's, which may itself be too wide."]}, "run_times": {"this_property": ["Our DFT code, r²SCAN+rVV10 single point with Bader charges (13 atoms, 128 k-points): 16 s on 16 vCPUs (Intel Xeon)."]}}